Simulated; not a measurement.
{"formula": "Fr2CoS2", "space_group": "Ibam", "property": "orbital make-up of the electronic states", "method": {"name": "r²SCAN+rVV10, with Löwdin's projections of the states", "program": "our DFT code", "known_error": "In our tests on 61 crystals, our DFT code and VASP agreed within 0.05 eV on a centre and 1 point on a share nine times in ten, but another choice of orbitals often changes a share by 10 to 60% of itself, and typically moves a centre by 0.1 eV, or by 0.3 for an early metal's d and 0.7 for a metal's p."}, "notes": ["Our DFT code projects the states on free atoms' orbitals, made orthogonal by Löwdin's method, and our own script averages over energy, so counts and shares are approximate.", "A shell's centre is the mean energy of the middle 80% of its filled states, over all its element's atoms, and its marks are the means around their 10% and 90% points. Its count includes its share of the bonds, so a formally empty shell has one too.", "Energies are from the valence-band top, and states are counted down to −12 eV, or −17 for S 3p. A shell may have gaps between its marks, so its centre is a mean and needn't be a level. Weight in a distant band can pull a mark far out, and the centre too.", "The shares of the highest filled and the lowest empty state are means over any states that are degenerate with them. Those within 0.3 eV can differ, since a flatter band nearby can outweigh that state.", "The rest of the states lies in shells that aren't named, such as most elements' outer s, or in no orbital, as between the atoms. Most metals' empty p shells aren't projected on, so their neighbours' counts and shares take in part of that weight.", "The values leave out spin–orbit coupling.", "The remaining notes are on the crystal's structure and ground state.", "Nearly all the compounds of Fr from which the hull is built are copies of like elements' compounds, so a missing competing phase is likelier than usual.", "Without a U, the gap in r²SCAN+rVV10 of a compound with moments on an open d shell can be several times too narrow.", "r²SCAN+rVV10 can choose the wrong magnetic order, or give one to a crystal that really has none."], "values": {"filled_shells": {"Co 3d": {"electrons_per_atom": 7.4, "centre_eV": -2.22, "lower_mark_eV": -4.0, "upper_mark_eV": -0.2}, "S 3p": {"electrons_per_atom": 5.2, "centre_eV": -2.35, "lower_mark_eV": -4.2, "upper_mark_eV": -0.6}}, "shares_within_0.3_eV_of_the_valence_band_top_percent": {"Co 3d": 68, "S 3p": 28, "the rest": 4}, "shares_within_0.3_eV_of_the_conduction_band_bottom_percent": {"Co 3d": 71, "S 3p": 13, "the rest": 16}, "shares_of_the_highest_filled_state_percent": {"Co 3d": 67, "S 3p": 29, "the rest": 4}, "shares_of_the_lowest_empty_state_percent": {"Co 3d": 77, "S 3p": 8, "the rest": 14}}, "structure": {"cell": {"a": 7.283, "b": 14.018, "c": 6.312}, "sites": [["Fr", "8j", 0.1664, 0.348, 0], ["Co", "4a", 0, 0, 0.25], ["S", "8j", 0.1636, 0.0883, 0]], "relaxed_in": "r²SCAN+rVV10", "starting_structure": "a guess, made by putting other elements into another crystal's structure, with its cell estimated from like compounds, by learned potentials and a fit to DFT's volumes"}, "ground_state": {"method": "r²SCAN+rVV10", "program": "our DFT code", "energy_above_hull_meV_per_atom": 0, "magnetic_order": "antiferromagnetic"}, "run_times": {"this_property": ["Our DFT code, r²SCAN+rVV10 single point with density of states (20 atoms, 48 k-points, 288-point k-mesh for the density of states, spin-polarised): 2.4 min on 16 vCPUs (Intel Xeon)."]}}